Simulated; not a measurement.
{"series": "Rh clusters on Si(100)-(2×1), with one H on each dimer atom", "what_changes": "the number of atoms", "about": "These values are gathered from the members' own records, and the series may have further members that aren't given here. A pair of members is compared in the methods that have both. The methods disagree on it if two put it in opposite orders, each by more than any stated margin, and it's otherwise too close to tell if one is within that margin. Signs are counted likewise. A percentage is null where the mean size is within the margin. Agreement between methods doesn't show that they're right.", "quantities": [{"quantity": "energy per atom over the bulk metal, in eV", "methods_and_checks": ["Slab DFT in our DFT code, on the lowest flat and heaped clusters that a search with learned potentials and DFT found. Each semilocal method relaxed those, and any hybrid's or VASP's values are single points. A positive binding is a gain. One that breaks or much stretches a bond of the slab counts as reacted, and is used only where no other was found, or where most clusters react. A cluster is heaped if an atom sits on top of others, or stands over 1.2 Å above one and clearly further from the slab, so an upright one counts. Any other is called flat, and can be tilted, puckered or even three-dimensional. Either may be a saddle. This method missed our own marks against measurements. In r²SCAN+rVV10, dimers' binding on metals had a median error of 47% (0.09 eV; always guessing the measured median gives 34%), too strong in 6 of 14, with the right sign in 10 of 11 changes over 0.1 eV. Lone atoms' binding, nearly all on metals, had a median error of 26% (0.53 eV; always guessing the measured median gives 15%), too strong in 21 of 26, with the right sign in 48 of 62 changes over 0.1 eV. Whether the flat cluster of six is the lower gave the observed wetting in 50 of 59 pairs, and wrongly said 'wets' in 9 and 'does not wet' in 0, while guessing that metals alone are wetted gets 50. No nitride, silica or passivated face was among these. The search can miss a form's lowest cluster, and the slab, its mesh or a sheet's cell can be too small. A search of twice the effort from another seed, on 25 random pairs whose surface mostly stays intact, ended over 0.1 eV lower for 8 of 129 structures and as much higher for 1 (by at most 1.2 eV, or 11% of that one's binding against free atoms). It found 6 forms that the first hadn't, and missed 3. With a denser mesh (and a metal one layer thicker) or a wider sheet, the binding per atom of 12 clusters of four against free atoms moved by at most 0.09 eV (2%). Heaped less flat moved by at most 0.11 eV (10% of its mean size), but for one case whose new search missed the lowest heap, by 2.0 eV."], "members": [{"member": "2 atoms", "note": "The cluster that the energies use lies wholly beneath the slab's top layer, so they say nothing of how the metal binds to this surface or wets it. In rev-vdW-DF2 its lone adatom is another, from a wider search. The surface reacts, and a lower structure may well have been missed.", "r²SCAN+rVV10": 0.69, "PBEsol": 0.45, "rev-vdW-DF2": 0.74}, {"member": "3 atoms", "note": "In rev-vdW-DF2 its lone adatom is another, from a wider search. The surface reacts, and a lower structure may well have been missed.", "r²SCAN+rVV10": 0.44, "PBEsol": 0.29, "rev-vdW-DF2": 0.45}], "agreement": {"margin": 0.04, "all methods": {"on_each_member's_sign": {"agree": 2, "disagree": 0}, "on_each_pair's_order": {"agree": 1, "disagree": 0}}, "PBEsol against r²SCAN+rVV10": {"on_each_member's_sign": {"agree": 2, "disagree": 0}, "on_each_pair's_order": {"agree": 1, "disagree": 0}, "mean_difference": -0.195, "mean_absolute_difference_as_percent_of_the_mean_size": 34.5, "mean_absolute_difference_in_changes_between_members_as_percent_of_their_mean_size": 36.0}, "rev-vdW-DF2 against r²SCAN+rVV10": {"on_each_member's_sign": {"agree": 2, "disagree": 0}, "on_each_pair's_order": {"agree": 1, "disagree": 0}, "mean_difference": 0.03, "mean_absolute_difference_as_percent_of_the_mean_size": 5.3, "mean_absolute_difference_in_changes_between_members_as_percent_of_their_mean_size": 16.0}}}]}